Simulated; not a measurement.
{"series": "Wet etching by F⁻, with 4 further water molecules: Si–OSiH₃, with OH or F on the centre", "what_changes": "the number of F groups on the centre", "about": "These values are gathered from the members' own records, and the series may have further members that aren't given here. A pair of members is compared in the methods that have both. The methods disagree on it if two put it in opposite orders, each by more than any stated margin, and it's otherwise too close to tell if one is within that margin. Signs are counted likewise. A percentage is null where the mean size is within the margin. Agreement between methods doesn't show that they're right.", "quantities": [{"quantity": "the free-energy barrier at 25 °C, in kJ/mol, as the largest rise from the separate reactants, their complex or an intermediate", "methods_and_checks": ["Each cluster is a free molecule, whose name gives the bond that breaks after a dash, or as atoms 1 and 2 of its SMILES, and one step's rate isn't a film's etch rate. The functionals' values are def2-TZVPD single points by PySCF 2.15.1, in SMD water unless another continuum is named, on B3LYP-D4's structures, which a learned potential proposed, and with B3LYP-D4's vibrations. Any CCSD(T) is Psi4 1.11's DLPNO, with MP2's correction to the basis limit and ωB97M-V's solvation. The separate reactants are the cluster alone, and the etchant with its waters, each at 1 mol/L but for water, which is pure. Every method's barrier is along the path whose top is the lowest found by ωB97M-V, though it may start from a minimum beside that path, and every method's highest free energy is on that same path, which needn't be the lowest by the other methods. These calculations missed their check against measurements. ωB97M-V's barriers are 13 kJ/mol (17%) off on average for molecules in water, and order 49 of 53 clearly different pairs rightly, but its differences are about as far off as the measured ones are large. Against films' etch rates it's 27 kJ/mol (30%) off for Si, Ge and their compounds, and 44 (54%) too low for metals' oxides. It orders only 24 of 35 clear pairs of films rightly, and wrongly makes nitride faster than silica in dilute HF, and Ge slower than Si in H₂O₂."], "members": [{"member": "Si(OH)₃–OSiH₃", "note": "Associative.", "ωB97M-V": 73.2, "PBE0-D3(BJ)": 72.5, "r²SCAN-D4": 61.5, "LC-ωPBE-D3(BJ)": 84.6, "CCSD(T)": 78.3, "ωB97M-V in C-PCM": 64.2}, {"member": "Si(OH)₂F–OSiH₃", "note": "Associative.", "ωB97M-V": 75.8, "PBE0-D3(BJ)": 72.5, "r²SCAN-D4": 60.0, "LC-ωPBE-D3(BJ)": 87.8, "CCSD(T)": 80.5, "ωB97M-V in C-PCM": 63.5}, {"member": "Si(OH)F₂–OSiH₃", "note": "Associative. Its record lists a doubt.", "ωB97M-V": 63.3, "PBE0-D3(BJ)": 62.7, "r²SCAN-D4": 53.2, "LC-ωPBE-D3(BJ)": 64.8, "CCSD(T)": 81.0, "ωB97M-V in C-PCM": 63.4}, {"member": "SiF₃–OSiH₃", "note": "Associative. Its record lists a doubt.", "ωB97M-V": 41.4, "PBE0-D3(BJ)": 43.9, "r²SCAN-D4": 36.5, "LC-ωPBE-D3(BJ)": 46.7, "CCSD(T)": 46.4, "ωB97M-V in C-PCM": 42.5}], "agreement": {"margin": 4.0, "all methods": {"on_each_member's_sign": {"agree": 4, "disagree": 0}, "on_each_pair's_order": {"agree": 3, "disagree": 0, "too_close_to_tell": 3}}, "PBE0-D3(BJ) against ωB97M-V": {"on_each_member's_sign": {"agree": 4, "disagree": 0}, "on_each_pair's_order": {"agree": 5, "disagree": 0, "too_close_to_tell": 1}, "mean_difference": -0.525, "mean_absolute_difference_as_percent_of_the_mean_size": 2.8, "mean_absolute_difference_in_changes_between_members_as_percent_of_their_mean_size": 15.5}, "r²SCAN-D4 against ωB97M-V": {"on_each_member's_sign": {"agree": 4, "disagree": 0}, "on_each_pair's_order": {"agree": 5, "disagree": 0, "too_close_to_tell": 1}, "mean_difference": -10.6, "mean_absolute_difference_as_percent_of_the_mean_size": 16.8, "mean_absolute_difference_in_changes_between_members_as_percent_of_their_mean_size": 30.3}, "LC-ωPBE-D3(BJ) against ωB97M-V": {"on_each_member's_sign": {"agree": 4, "disagree": 0}, "on_each_pair's_order": {"agree": 5, "disagree": 0, "too_close_to_tell": 1}, "mean_difference": 7.55, "mean_absolute_difference_as_percent_of_the_mean_size": 11.9, "mean_absolute_difference_in_changes_between_members_as_percent_of_their_mean_size": 33.2}, "CCSD(T) against ωB97M-V": {"on_each_member's_sign": {"agree": 4, "disagree": 0}, "on_each_pair's_order": {"agree": 3, "disagree": 0, "too_close_to_tell": 3}, "mean_difference": 8.12, "mean_absolute_difference_as_percent_of_the_mean_size": 12.8, "mean_absolute_difference_in_changes_between_members_as_percent_of_their_mean_size": 34.6}, "ωB97M-V in C-PCM against ωB97M-V": {"on_each_member's_sign": {"agree": 4, "disagree": 0}, "on_each_pair's_order": {"agree": 3, "disagree": 0, "too_close_to_tell": 3}, "mean_difference": -5.02, "mean_absolute_difference_as_percent_of_the_mean_size": 8.9, "mean_absolute_difference_in_changes_between_members_as_percent_of_their_mean_size": 43.6}}}, {"quantity": "the path's highest free energy above the separate reactants at 25 °C, in kJ/mol", "methods_and_checks": ["Each cluster is a free molecule, whose name gives the bond that breaks after a dash, or as atoms 1 and 2 of its SMILES, and one step's rate isn't a film's etch rate. The functionals' values are def2-TZVPD single points by PySCF 2.15.1, in SMD water unless another continuum is named, on B3LYP-D4's structures, which a learned potential proposed, and with B3LYP-D4's vibrations. Any CCSD(T) is Psi4 1.11's DLPNO, with MP2's correction to the basis limit and ωB97M-V's solvation. The separate reactants are the cluster alone, and the etchant with its waters, each at 1 mol/L but for water, which is pure. Every method's barrier is along the path whose top is the lowest found by ωB97M-V, though it may start from a minimum beside that path, and every method's highest free energy is on that same path, which needn't be the lowest by the other methods. These calculations missed their check against measurements. ωB97M-V's barriers are 13 kJ/mol (17%) off on average for molecules in water, and order 49 of 53 clearly different pairs rightly, but its differences are about as far off as the measured ones are large. Against films' etch rates it's 27 kJ/mol (30%) off for Si, Ge and their compounds, and 44 (54%) too low for metals' oxides. It orders only 24 of 35 clear pairs of films rightly, and wrongly makes nitride faster than silica in dilute HF, and Ge slower than Si in H₂O₂."], "members": [{"member": "Si(OH)₃–OSiH₃", "ωB97M-V": 73.2, "PBE0-D3(BJ)": 72.5, "r²SCAN-D4": 61.5, "LC-ωPBE-D3(BJ)": 84.6, "CCSD(T)": 78.3, "ωB97M-V in C-PCM": 64.2}, {"member": "Si(OH)₂F–OSiH₃", "ωB97M-V": 75.8, "PBE0-D3(BJ)": 72.5, "r²SCAN-D4": 60.0, "LC-ωPBE-D3(BJ)": 87.8, "CCSD(T)": 80.5, "ωB97M-V in C-PCM": 63.5}, {"member": "Si(OH)F₂–OSiH₃", "ωB97M-V": 60.5, "PBE0-D3(BJ)": 62.7, "r²SCAN-D4": 46.0, "LC-ωPBE-D3(BJ)": 64.8, "CCSD(T)": 81.0, "ωB97M-V in C-PCM": 54.7}, {"member": "SiF₃–OSiH₃", "ωB97M-V": 41.4, "PBE0-D3(BJ)": 43.9, "r²SCAN-D4": 36.5, "LC-ωPBE-D3(BJ)": 46.7, "CCSD(T)": 46.4, "ωB97M-V in C-PCM": 42.5}], "agreement": {"margin": 4.0, "all methods": {"on_each_member's_sign": {"agree": 4, "disagree": 0}, "on_each_pair's_order": {"agree": 3, "disagree": 0, "too_close_to_tell": 3}}, "PBE0-D3(BJ) against ωB97M-V": {"on_each_member's_sign": {"agree": 4, "disagree": 0}, "on_each_pair's_order": {"agree": 5, "disagree": 0, "too_close_to_tell": 1}, "mean_difference": 0.175, "mean_absolute_difference_as_percent_of_the_mean_size": 3.5, "mean_absolute_difference_in_changes_between_members_as_percent_of_their_mean_size": 17.5}, "r²SCAN-D4 against ωB97M-V": {"on_each_member's_sign": {"agree": 4, "disagree": 0}, "on_each_pair's_order": {"agree": 5, "disagree": 0, "too_close_to_tell": 1}, "mean_difference": -11.7, "mean_absolute_difference_as_percent_of_the_mean_size": 18.7, "mean_absolute_difference_in_changes_between_members_as_percent_of_their_mean_size": 30.6}, "LC-ωPBE-D3(BJ) against ωB97M-V": {"on_each_member's_sign": {"agree": 4, "disagree": 0}, "on_each_pair's_order": {"agree": 5, "disagree": 0, "too_close_to_tell": 1}, "mean_difference": 8.25, "mean_absolute_difference_as_percent_of_the_mean_size": 13.2, "mean_absolute_difference_in_changes_between_members_as_percent_of_their_mean_size": 25.2}, "CCSD(T) against ωB97M-V": {"on_each_member's_sign": {"agree": 4, "disagree": 0}, "on_each_pair's_order": {"agree": 3, "disagree": 0, "too_close_to_tell": 3}, "mean_difference": 8.82, "mean_absolute_difference_as_percent_of_the_mean_size": 14.1, "mean_absolute_difference_in_changes_between_members_as_percent_of_their_mean_size": 41.0}, "ωB97M-V in C-PCM against ωB97M-V": {"on_each_member's_sign": {"agree": 4, "disagree": 0}, "on_each_pair's_order": {"agree": 5, "disagree": 0, "too_close_to_tell": 1}, "mean_difference": -6.5, "mean_absolute_difference_as_percent_of_the_mean_size": 11.2, "mean_absolute_difference_in_changes_between_members_as_percent_of_their_mean_size": 37.4}}}]}